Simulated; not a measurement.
{"material": "I4/mmm Ca₂ZnN₂(110) on Pnna BiTaO₄(110)", "family": "junctions of semiconductors and insulators", "design": {"substrate": "BiTaO4", "film": "Ca2ZnN2", "fit": 1}, "method": "One abrupt interface between two stoichiometric slabs in vacuum, at 0 K, with the film strained to the substrate. Indices are on the axes of each space group's standard setting. Each crystal was relaxed beforehand in r²SCAN+rVV10 in VASP. The learned potential PET-MAD ranked its faces and endings, and with D3 chose the arrangement, and but for magnetic metals and some other magnets set the film's thinning and inner displacements and each slab's far face, which DFT holds as they are. r²SCAN+rVV10 in our DFT code (PAW, 480 eV, dipole correction) relaxed up to 6 Å on each side of the interface, and the same atoms of each slab alone, for up to three pairs of endings. The values are those of the pair with the highest work of separation less the cost of its two cuts, which is the potential's less what the bare slabs gain in DFT. Band edges are those of the unstrained bulk crystals in HSE06, plus any spin–orbit shift from r²SCAN in VASP, lined up by the atoms' potentials in each slab's middle, and followed to the interface along any field there.", "check_against_measurements": {"summary": "The valence offsets were compared with published measurements on 103 pairs, whatever face was measured, and the conduction offsets on 40, many of them derived from measured gaps. They were 0.91 and 0.93 eV off (root mean square). Half of the valence offsets were within 0.38 eV, but 19 missed by over 1 eV, and the worst by 3.9 eV. Sorted afterwards, those with a face that is said to be made neutral by a partly filled plane, or with a warning of a field, did no better than predicting no change, and those with a gap of over 6 eV were about 1.2 eV off. The work and the dipole are unchecked. About a fifth of the library was added after this comparison: most of its magnets, ordered alloys and semimetals, every crystal of over 24 atoms, and those with Pr, Nd or a noble gas.", "properties": {"valence offset": {"bar": "missed, with a mean error in a change of 0.92 eV, against a bar of 0.35 and 1.76 for predicting no change", "least_change_taken_as_resolved": "0.95 eV"}, "conduction offset": {"bar": "missed, with a mean error in a change of 0.70 eV, against a bar of 0.35 and 1.42 for predicting no change", "least_change_taken_as_resolved": "0.95 eV"}}}, "known_limit": "Our DFT code often warns that a k-mesh, which is shifted off Γ, lacks the crystal's symmetry. For 107 bulk crystals with that warning, the HSE06 gaps were within 0.1 eV of VASP's. Its effect on the slabs is untested.", "warnings": ["Nothing tests how far the two crystals would react in time, or whether this interface could be grown. Other faces, endings or oxygen contents can give very different values."], "caution": "Some of these results are doubtful; see the notes after them.", "substrate": {"formula": "BiTaO4", "space_group": "Pnna", "lattice_lengths_A": [5.634, 11.756, 4.963], "face": "(110)", "cells_in_the_ending": 1, "outer_planes_before_relaxing": "O, O at 0.3 Å, TaO at 1.0 Å, O at 1.2 Å (the cut goes through a plane of O₂, and leaves it partly filled, with O)", "on_the_relaxed_bare_face": "each element's outermost atom lies at a depth of 0.0 Å for O, 1.0 Å for Ta and 1.2 Å for Bi", "hse06_gap_eV": 4.21, "r2scan_rvv10_gap_without_spin_orbit_coupling_eV": 3.47, "spin_orbit_coupling_included": true, "bare_ionisation_energy_eV": 7.6, "bare_electron_affinity_eV": 3.38}, "film": {"formula": "Ca2ZnN2", "space_group": "I4/mmm", "lattice_lengths_A": [3.563, 3.563, 12.53], "face": "(110)", "cells_in_the_ending": 1, "outer_planes_before_relaxing": "Ca₂ZnN₂, Ca₂ZnN₂ at 2.5 Å", "on_the_relaxed_bare_face": "each element's outermost atom lies at a depth of 0.0 Å for Zn, 0.1 Å for Ca and 0.1 Å for N", "note": "The lattice lengths are the unstrained crystal's, and the bare levels the strained film's.", "hse06_gap_eV": 1.6, "r2scan_rvv10_gap_without_spin_orbit_coupling_eV": 0.94, "spin_orbit_coupling_included": true, "bare_ionisation_energy_eV": 4.23, "bare_electron_affinity_eV": 2.63}, "fit": "2 cells of Ca₂ZnN₂(110) on 1 of BiTaO₄(110), with [1-10] along [001], in 64.7 Å² and 186 atoms; the film is strained by +4.0% and −1.5% in the plane and −0.4% along its normal", "values": {"valence_offset_eV": 2.02, "conduction_offset_eV": -0.59, "work_of_separation_J_per_m2": 1.65, "shortest_distance_across_A": 1.99, "interface_dipole_eV": -1.35, "alignment": "straddling (type I), with the lower conduction edge in Ca₂ZnN₂ and the higher valence edge in Ca₂ZnN₂"}, "standard_errors": {}, "definitions": {"valence_offset_eV": "The film's valence edge less the substrate's.", "conduction_offset_eV": "The film's conduction edge less the substrate's.", "work_of_separation_J_per_m2": "The energy to part the interface into two relaxed slabs, with the film still strained.", "shortest_distance_across_A": "The shortest distance between an atom of the substrate and one of the film.", "interface_dipole_eV": "How far joining raises the film's levels against the substrate's, from where a common vacuum level puts them."}, "search": ["the learned potential PET-MAD, with D3's dispersion, relaxed 32 placings of 2 pairs of endings, and has a work of separation of 1.75 J/m² for this one", "BiTaO₄ ends, before relaxing and in one cell of its face, in O, O at 0.3 Å, TaO at 1.0 Å, O at 1.2 Å (the cut goes through a plane of O₂, and leaves it partly filled, with O)", "Ca₂ZnN₂ ends, before relaxing and in one cell of its face, in Ca₂ZnN₂, Ca₂ZnN₂ at 2.5 Å"], "other_endings": ["in the same DFT with BiTaO₄ ending in O, O at 0.6 Å, O at 0.9 Å, Ta at 1.4 Å (the cut goes through a plane of TaO₂, and leaves it partly filled, with O), which ranks 0.34 J/m² behind: valence offset +2.11 eV, conduction offset −0.51 eV, dipole −1.24 eV and work of separation 1.18 J/m², with a bare ionisation energy of 7.58 eV for BiTaO₄ and Zn–O nearest across (its joined cell's furthest atom, of O, moved 1.47 Å; less sure, for a rearranged joined cell and a rearranged bare slab)"], "bonding": "shortest distance across 1.99 Å (Zn–O, the film's atom first); contacts within 1.17 times their covalent radii and 0.7 Å of both atoms' shortest: Zn–O 1.5 per nm² at 1.99 Å, N–Ta 1.5 per nm² at 2.08 Å, Ca–O 9.3 per nm² at 2.18–2.55 Å, N–Bi 3.1 per nm² at 2.25–2.31 Å", "structure": {"cell_A": [[4.963, 0.0, 0.0], [0.0, 13.036, 0.0], [0.0, 0.0, 56.0]], "symbols": "O O Ta O O Bi Bi O O Ta O O O O Ta O O Bi Bi O O Ta O O O O Ta O O Bi Bi O O Ta O O O O Ta O O Bi Bi O O Ta O O O O Ta O O Bi Bi O O Ta O O O O Ta O O Bi Bi O O Ta O O O O Ta O O Bi Bi O O Ta O O O O Ta O O Bi Bi O O Ta O O Ca Ca Zn N N Ca Ca Zn N N Ca Ca Zn N N Ca Ca Zn N N Ca Ca Zn N N Ca Ca Zn N N Ca Ca Zn N N Ca Ca Zn N N Ca Ca Zn N N Ca Ca Zn N N Ca Ca Zn N N Ca Ca Zn N N Ca Ca Zn N N Ca Ca Zn N N Ca Ca Zn N N Ca Ca Zn N N Ca Ca Zn N N Ca Ca Zn N N", "substrate_atoms": 96, "positions_from_the_learned_potential_A": [[2.7, 7.62, 7.08], [1.84, 4.82, 7.2], [1.72, 6.54, 8.06], [4.83, 0.6, 8.73], [0.59, 10.86, 8.34], [3.98, 9.54, 8.7], [1.26, 3.22, 8.43], [0.46, 7.76, 8.9], [0.27, 4.9, 9.29], [0.97, 12.4, 9.44], [2.77, 6.32, 9.59], [2.27, 0.75, 9.65], [2.89, 3.44, 9.77], [2.76, 11.02, 10.12], [3.81, 4.97, 10.59], [0.12, 12.28, 11.1], [4.61, 9.43, 10.83], [1.11, 7.98, 11.22], [3.62, 1.36, 11.04], [4.54, 6.52, 11.58], [4.84, 3.75, 11.7], [3.66, 10.9, 11.88], [2.44, 4.93, 12.11], [2.88, 12.61, 12.39], [2.0, 2.07, 12.44], [2.45, 9.7, 12.72], [1.24, 3.77, 13.05], [0.04, 10.88, 13.3], [0.44, 8.12, 13.41], [3.84, 6.7, 13.74], [1.36, 0.18, 13.74], [0.44, 5.27, 14.07], [0.04, 2.51, 14.18], [1.24, 9.62, 14.43], [2.45, 3.68, 14.73], [2.04, 11.36, 14.96], [2.92, 0.81, 15.06], [2.52, 8.5, 15.28], [3.72, 2.55, 15.59], [4.93, 9.66, 15.84], [4.52, 6.91, 15.95], [1.12, 5.48, 16.28], [3.6, 12.0, 16.28], [4.52, 4.05, 16.61], [4.93, 1.29, 16.72], [3.72, 8.41, 16.97], [2.52, 2.46, 17.27], [2.92, 10.14, 17.5], [2.04, 12.63, 17.6], [2.45, 7.28, 17.82], [1.24, 1.33, 18.13], [0.04, 8.44, 18.38], [0.44, 5.69, 18.49], [3.84, 4.26, 18.82], [1.36, 10.78, 18.82], [0.44, 2.83, 19.15], [0.04, 0.08, 19.26], [1.24, 7.19, 19.51], [2.45, 1.24, 19.81], [2.04, 8.93, 20.04], [2.92, 11.41, 20.14], [2.52, 6.06, 20.36], [3.72, 0.11, 20.67], [4.93, 7.23, 20.92], [4.52, 4.47, 21.03], [1.12, 3.04, 21.36], [3.6, 9.56, 21.36], [4.52, 1.62, 21.69], [4.93, 11.9, 21.8], [3.71, 5.99, 22.04], [2.52, 0.08, 22.35], [2.97, 7.73, 22.65], [2.06, 10.19, 22.66], [2.32, 4.93, 22.83], [1.28, 11.95, 23.2], [4.87, 5.87, 23.52], [0.47, 3.18, 23.61], [3.9, 1.73, 23.85], [1.32, 8.36, 23.9], [0.4, 0.29, 24.22], [0.1, 10.61, 24.31], [1.29, 4.79, 24.57], [2.52, 11.77, 24.83], [1.8, 6.54, 25.22], [2.63, 9.04, 25.4], [2.73, 3.72, 25.2], [3.78, 10.6, 25.66], [0.14, 4.54, 26.14], [4.57, 1.74, 26.51], [1.33, 0.45, 26.64], [3.94, 7.15, 26.38], [3.97, 11.66, 27.24], [4.76, 9.12, 26.64], [3.69, 3.47, 26.95], [2.54, 5.02, 27.62], [2.25, 2.2, 27.37], [4.05, 0.86, 48.84], [1.57, 2.98, 48.84], [4.05, 5.18, 48.92], [4.05, 3.32, 48.84], [1.57, 0.51, 48.84], [1.57, 0.77, 46.38], [4.05, 3.07, 46.38], [1.57, 5.18, 46.41], [1.57, 3.32, 46.41], [4.05, 0.51, 46.41], [4.05, 0.81, 43.9], [1.57, 3.03, 43.9], [4.05, 5.18, 43.9], [4.05, 3.33, 43.9], [1.57, 0.51, 43.91], [1.57, 0.81, 41.39], [4.05, 3.03, 41.39], [1.57, 5.18, 41.39], [1.57, 3.33, 41.39], [4.05, 0.51, 41.4], [4.05, 0.81, 38.88], [1.57, 3.03, 38.88], [4.05, 5.18, 38.88], [4.05, 3.33, 38.88], [1.57, 0.51, 38.88], [1.57, 0.81, 36.37], [4.05, 3.03, 36.37], [1.57, 5.18, 36.37], [1.57, 3.33, 36.37], [4.05, 0.51, 36.37], [4.05, 0.81, 33.86], [1.57, 3.03, 33.86], [4.05, 5.18, 33.86], [4.05, 3.33, 33.86], [1.57, 0.51, 33.86], [1.51, 0.77, 31.33], [4.04, 3.01, 31.4], [1.58, 5.18, 31.43], [1.58, 3.33, 31.42], [3.97, 0.54, 31.3], [3.87, 0.69, 28.77], [1.52, 3.42, 29.03], [4.01, 5.34, 28.97], [4.18, 3.43, 28.96], [1.32, 0.19, 28.89], [1.57, 7.38, 48.84], [4.05, 9.49, 48.84], [1.57, 11.69, 48.92], [1.56, 9.84, 48.84], [4.05, 7.03, 48.84], [4.05, 7.29, 46.38], [1.57, 9.58, 46.38], [4.05, 11.7, 46.41], [4.05, 9.84, 46.41], [1.57, 7.03, 46.41], [1.57, 7.32, 43.9], [4.05, 9.55, 43.9], [1.57, 11.7, 43.9], [1.57, 9.85, 43.9], [4.05, 7.03, 43.91], [4.05, 7.32, 41.39], [1.57, 9.55, 41.39], [4.05, 11.7, 41.39], [4.05, 9.85, 41.39], [1.57, 7.03, 41.4], [1.57, 7.32, 38.88], [4.05, 9.55, 38.88], [1.57, 11.7, 38.88], [1.57, 9.85, 38.88], [4.05, 7.03, 38.88], [4.05, 7.32, 36.37], [1.57, 9.55, 36.37], [4.05, 11.7, 36.37], [4.05, 9.85, 36.37], [1.57, 7.03, 36.37], [1.57, 7.32, 33.86], [4.05, 9.55, 33.86], [1.57, 11.7, 33.86], [1.57, 9.85, 33.86], [4.05, 7.03, 33.86], [4.08, 7.41, 31.35], [1.61, 9.57, 31.42], [4.04, 11.72, 31.37], [4.11, 9.88, 31.44], [1.59, 7.01, 31.3], [1.61, 7.38, 28.84], [4.17, 9.69, 28.8], [1.58, 11.41, 28.97], [1.74, 9.63, 29.12], [4.12, 7.19, 28.68]], "relaxed_positions_A": [[2.7, 7.62, 7.08], [1.84, 4.82, 7.2], [1.72, 6.54, 8.06], [4.83, 0.6, 8.73], [0.59, 10.86, 8.34], [3.98, 9.54, 8.7], [1.26, 3.22, 8.43], [0.46, 7.76, 8.9], [0.27, 4.9, 9.29], [0.97, 12.4, 9.44], [2.77, 6.32, 9.59], [2.27, 0.75, 9.65], [2.89, 3.44, 9.77], [2.76, 11.02, 10.12], [3.81, 4.97, 10.59], [0.12, 12.28, 11.1], [4.61, 9.43, 10.83], [1.11, 7.98, 11.22], [3.62, 1.36, 11.04], [4.54, 6.52, 11.58], [4.84, 3.75, 11.7], [3.66, 10.9, 11.88], [2.44, 4.93, 12.11], [2.88, 12.61, 12.39], [2.0, 2.07, 12.44], [2.45, 9.7, 12.72], [1.24, 3.77, 13.05], [0.04, 10.88, 13.3], [0.44, 8.12, 13.41], [3.84, 6.7, 13.74], [1.36, 0.18, 13.74], [0.44, 5.27, 14.07], [0.04, 2.51, 14.18], [1.24, 9.62, 14.43], [2.45, 3.68, 14.73], [2.04, 11.36, 14.96], [2.92, 0.81, 15.06], [2.52, 8.5, 15.28], [3.72, 2.55, 15.59], [4.93, 9.66, 15.84], [4.52, 6.91, 15.95], [1.12, 5.48, 16.28], [3.6, 12.0, 16.28], [4.52, 4.05, 16.61], [4.93, 1.29, 16.72], [3.72, 8.41, 16.97], [2.52, 2.46, 17.27], [2.92, 10.14, 17.5], [2.04, 12.63, 17.6], [2.45, 7.28, 17.82], [1.24, 1.33, 18.13], [0.04, 8.44, 18.38], [0.44, 5.69, 18.49], [3.84, 4.26, 18.82], [1.36, 10.78, 18.82], [0.44, 2.83, 19.15], [0.04, 0.08, 19.26], [1.24, 7.19, 19.51], [2.45, 1.24, 19.81], [2.04, 8.93, 20.04], [2.92, 11.41, 20.14], [2.52, 6.06, 20.36], [3.72, 0.11, 20.67], [4.93, 7.23, 20.92], [4.52, 4.47, 21.03], [1.12, 3.04, 21.36], [3.6, 9.56, 21.36], [4.52, 1.62, 21.69], [4.93, 11.9, 21.8], [3.7, 5.99, 22.04], [2.52, 0.08, 22.36], [2.98, 7.73, 22.66], [2.05, 10.19, 22.65], [2.3, 4.95, 22.8], [1.27, 11.94, 23.21], [4.85, 5.85, 23.53], [0.51, 3.15, 23.62], [3.88, 1.73, 23.83], [1.32, 8.36, 23.91], [0.38, 0.29, 24.22], [0.08, 10.61, 24.31], [1.29, 4.78, 24.56], [2.5, 11.75, 24.84], [1.76, 6.55, 25.23], [2.62, 9.03, 25.4], [2.81, 3.81, 25.14], [3.78, 10.59, 25.68], [0.18, 4.47, 26.15], [4.46, 1.67, 26.57], [1.34, 0.49, 26.62], [3.93, 7.11, 26.38], [4.02, 11.65, 27.25], [4.76, 9.09, 26.62], [3.67, 3.46, 26.93], [2.58, 5.06, 27.62], [2.1, 2.36, 27.2], [4.08, 0.85, 48.85], [1.59, 2.97, 48.85], [4.08, 5.17, 48.93], [4.07, 3.31, 48.84], [1.59, 0.5, 48.84], [1.59, 0.76, 46.39], [4.07, 3.06, 46.39], [1.59, 5.17, 46.42], [1.59, 3.31, 46.41], [4.08, 0.5, 46.41], [4.08, 0.8, 43.91], [1.59, 3.02, 43.91], [4.08, 5.17, 43.91], [4.07, 3.32, 43.9], [1.6, 0.5, 43.91], [1.59, 0.8, 41.4], [4.07, 3.02, 41.4], [1.59, 5.17, 41.4], [1.59, 3.32, 41.39], [4.08, 0.5, 41.4], [4.08, 0.8, 38.89], [1.59, 3.02, 38.88], [4.08, 5.17, 38.89], [4.07, 3.32, 38.88], [1.6, 0.5, 38.89], [1.59, 0.8, 36.38], [4.07, 3.02, 36.37], [1.59, 5.17, 36.38], [1.59, 3.32, 36.37], [4.08, 0.5, 36.38], [4.08, 0.8, 33.87], [1.59, 3.02, 33.86], [4.08, 5.17, 33.87], [4.07, 3.32, 33.86], [1.6, 0.5, 33.87], [1.53, 0.76, 31.31], [4.05, 3.01, 31.39], [1.6, 5.18, 31.43], [1.58, 3.33, 31.41], [4.0, 0.52, 31.31], [3.93, 0.65, 28.78], [1.49, 3.42, 29.0], [4.0, 5.32, 28.99], [4.13, 3.39, 28.95], [1.41, 0.26, 28.85], [1.59, 7.37, 48.85], [4.08, 9.49, 48.85], [1.59, 11.68, 48.93], [1.59, 9.83, 48.84], [4.07, 7.02, 48.84], [4.07, 7.28, 46.39], [1.59, 9.57, 46.39], [4.08, 11.69, 46.42], [4.07, 9.83, 46.41], [1.59, 7.02, 46.41], [1.59, 7.31, 43.91], [4.07, 9.54, 43.91], [1.59, 11.69, 43.91], [1.59, 9.84, 43.9], [4.08, 7.02, 43.91], [4.08, 7.31, 41.4], [1.59, 9.54, 41.4], [4.08, 11.69, 41.4], [4.07, 9.84, 41.39], [1.6, 7.02, 41.4], [1.59, 7.31, 38.89], [4.07, 9.54, 38.88], [1.59, 11.69, 38.89], [1.59, 9.84, 38.88], [4.08, 7.02, 38.89], [4.08, 7.31, 36.38], [1.59, 9.54, 36.37], [4.08, 11.69, 36.38], [4.07, 9.84, 36.37], [1.6, 7.02, 36.38], [1.59, 7.31, 33.87], [4.07, 9.54, 33.86], [1.59, 11.69, 33.87], [1.59, 9.84, 33.86], [4.08, 7.02, 33.87], [4.1, 7.39, 31.34], [1.64, 9.57, 31.4], [4.07, 11.7, 31.38], [4.13, 9.85, 31.44], [1.62, 7.02, 31.31], [1.63, 7.38, 28.82], [4.19, 9.69, 28.8], [1.62, 11.45, 28.93], [1.75, 9.67, 29.08], [4.16, 7.17, 28.68]], "largest_force_eV_per_A": 0.028}, "notes_on_the_results": {"warnings": ["BiTaO₄'s bare levels, and so the dipole, are those of its partly filled plane, and may be far from a real surface's. So may the line-up, where the crystals hardly bond.", "The crystals have begun to react or mix, and the values include that. These atoms have lost at least half of their shortest bonds to their own crystal, and are bonded to the other: 1 O of BiTaO₄ (from Bi to Ca).", "Alone, the slab of BiTaO₄ has rearranged, moving an atom of O by 1.6 Å. Its bare levels are that slab's, and the work is measured against it."]}, "run_times": ["structure search with the learned potential PET-MAD and D3 (186 atoms): 653 s on 16 vCPUs (AMD EPYC).", "r²SCAN+rVV10 potentials and edges of a bulk crystal in our DFT code, 2 runs (5 to 24 atoms): 6 to 7 s each on 16 vCPUs (AMD EPYC, Intel Xeon).", "HSE06 band edges of a bulk crystal in our DFT code (24 atoms): 16 s on 60 vCPUs (AMD EPYC).", "HSE06 band edges of a bulk crystal in our DFT code (5 atoms): 6 s on 16 vCPUs (AMD EPYC).", "r²SCAN+rVV10 relaxation of a slab in our DFT code, 5 runs (90 to 186 atoms): 89 to 1,216 s each on 16 vCPUs (AMD EPYC).", "r²SCAN+rVV10 single point of a slab in our DFT code, 5 runs (90 to 186 atoms): 40 to 408 s each on 16 vCPUs (AMD EPYC, Intel Xeon)."]}